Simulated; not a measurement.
{"formula": "La3NbO4S3", "space_group": "Pna2_1", "property": "Bader charges", "method": {"name": "r²SCAN, with Bader's analysis of the density", "program": "our DFT code", "known_error": "In our tests on over 100 crystals, our DFT code's and VASP's mean charges of an element differed by 0.01 e in the median, and by about 0.3 e at most, in perchlorates, where our DFT code's match a calculation with all the electrons."}, "notes": ["Sites are numbered by element in the order of the structure's list, and are given only where an element's atoms differ by 0.05 e or more.", "A Bader charge is not an oxidation state: in a salt it's usually smaller, and in an alloy it also counts how the atoms share the space.", "Our own script averages the atoms' charges, and gives any maximum of the density on a bond between two like atoms of a non-metal or metalloid to those atoms.", "The remaining notes are on the crystal's structure and ground state.", "The gap in r²SCAN is typically 20 to 30% too narrow, by our tests."], "structure": {"cell": {"a": 6.894, "b": 14.616, "c": 7.939}, "sites": [["La", "4a", 0.2201, 0.156, 0], ["La", "4a", 0.2247, 0.9173, 0.2443], ["La", "4a", 0.2319, 0.1664, 0.486], ["Nb", "4a", 0.1724, 0.9258, 0.7578], ["O", "4a", 0.1155, 0.8652, 0.9656], ["O", "4a", 0.126, 0.8883, 0.5311], ["O", "4a", 0.129, 0.0736, 0.2543], ["O", "4a", 0.1414, 0.0565, 0.7387], ["S", "4a", 0.0005, 0.731, 0.2522], ["S", "4a", 0.0351, 0.4903, 0.4595], ["S", "4a", 0.0561, 0.2997, 0.2334]], "relaxed_in": "r²SCAN", "starting_structure": "a guess, made by putting other elements into another crystal's structure, and relaxing or resizing it with learned potentials"}, "values": {"mean_charges_e": {"La": 2.07, "Nb": 2.64, "O": -1.26, "S": -1.26}, "charges_of_unlike_sites_e": {"O1": -1.24, "O2": -1.24, "O3": -1.29, "O4": -1.27, "S1": -1.31, "S2": -1.24, "S3": -1.23}, "mean_basin_volumes_Å3": {"La": 18.9, "Nb": 10.6, "O": 13.4, "S": 26.4}}, "ground_state": {"method": "r²SCAN", "program": "our DFT code", "energy_above_hull_meV_per_atom": 0, "magnetic_order": "none"}, "run_times": {"this_property": ["Our DFT code, r²SCAN single point with Bader charges (44 atoms, 48 k-points): 51 s on 16 vCPUs (AMD EPYC)."]}}